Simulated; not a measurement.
{"formula": "TcP2O7", "space_group": "P2_1", "property": "orbital make-up of the electronic states", "method": {"name": "r²SCAN, with Löwdin's projections of the states", "program": "our DFT code", "known_error": "In our tests on 61 crystals, our DFT code and VASP agreed within 0.05 eV on a centre and 1 point on a share nine times in ten, but another choice of orbitals often changes a share by 10 to 60% of itself, and typically moves a centre by 0.1 eV, or by 0.3 for an early metal's d and 0.7 for a metal's p."}, "notes": ["Our DFT code projects the states on free atoms' orbitals, made orthogonal by Löwdin's method, and our own script averages over energy, so counts and shares are approximate.", "A shell's centre is the mean energy of the middle 80% of its filled states, over all its element's atoms, and its marks are the means around their 10% and 90% points. Its count includes its share of the bonds, so a formally empty shell has one too.", "What a shell has below the lowest energy that is counted, as in the 2s bands of N, O and F, is left out, so its count can be short.", "Energies are from the valence-band top, and states are counted down to −12 eV. A shell may have gaps between its marks, so its centre is a mean and needn't be a level. Weight in a distant band can pull a mark far out, and the centre too.", "The shares of the highest filled and the lowest empty state are means over any states that are degenerate with them. Those within 0.3 eV can differ, since a flatter band nearby can outweigh that state.", "The rest of the states lies in shells that aren't named, such as most elements' outer s, or in no orbital, as between the atoms. Most metals' empty p shells aren't projected on, so their neighbours' counts and shares take in part of that weight.", "The remaining notes are on the crystal's structure and ground state.", "r²SCAN can choose the wrong magnetic order, or give one to a crystal that really has none."], "caution": "The crystal's structure or ground state is in some doubt; see the notes after the results.", "values": {"filled_shells": {"Tc 4d": {"electrons_per_atom": 4.7, "centre_eV": -3.36, "lower_mark_eV": -7.9, "upper_mark_eV": -0.1}, "P 3p": {"electrons_per_atom": 1.1, "centre_eV": -6.56, "lower_mark_eV": -9.7, "upper_mark_eV": -3.2}, "O 2p": {"electrons_per_atom": 5.0, "centre_eV": -4.2, "lower_mark_eV": -8.1, "upper_mark_eV": -1.7}}, "shares_within_0.3_eV_of_the_valence_band_top_percent": {"Tc 4d": 54, "O 2p": 42, "P 3p": 2, "the rest": 2}, "shares_within_0.3_eV_of_the_conduction_band_bottom_percent": {"Tc 4d": 80, "O 2p": 15, "P 3p": 2, "the rest": 3}, "shares_of_the_highest_filled_state_percent": {"Tc 4d": 51, "O 2p": 46, "P 3p": 1, "the rest": 2}, "shares_of_the_lowest_empty_state_percent": {"Tc 4d": 81, "O 2p": 11, "P 3p": 3, "the rest": 5}}, "structure": {"cell": {"a": 4.862, "b": 8.048, "c": 7.046, "beta": 106.9}, "sites": [["Tc", "2a", 0.2176, 0, 0.2282], ["P", "2a", 0.2255, 0.7348, 0.6068], ["P", "2a", 0.3949, 0.3145, 0.0072], ["O", "2a", 0.0421, 0.1902, 0.3345], ["O", "2a", 0.141, 0.8379, 0.4202], ["O", "2a", 0.1661, 0.4477, 0.9591], ["O", "2a", 0.2757, 0.14, 0.0113], ["O", "2a", 0.4109, 0.8155, 0.1273], ["O", "2a", 0.4054, 0.5817, 0.595], ["O", "2a", 0.4164, 0.8573, 0.7721]], "relaxed_in": "r²SCAN", "starting_structure": "a guess, made by putting other elements into another crystal's structure, and relaxing or resizing it with learned potentials"}, "ground_state": {"method": "r²SCAN", "program": "our DFT code", "energy_above_hull_meV_per_atom": 0, "magnetic_order": "antiferromagnetic"}, "notes_on_the_results": {"notes": ["The remaining notes are on the crystal's structure and ground state.", "Without a U, the gap in r²SCAN of a compound with moments on an open d shell can be several times too narrow."]}, "run_times": {"this_property": ["Our DFT code, r²SCAN single point with density of states (40 atoms, 36 k-points, 392-point k-mesh for the density of states, spin-polarised): 6.2 min on 16 vCPUs (AMD EPYC)."]}}